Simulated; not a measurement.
{"material": "Pnnm InS(101) on Immm Na₂PtO₂(011)", "family": "junctions of semiconductors and insulators", "design": {"substrate": "Na2PtO2", "film": "InS", "fit": 1}, "method": "One abrupt interface between two stoichiometric slabs in vacuum, at 0 K, with the film strained to the substrate. Indices are on the axes of each space group's standard setting. Each crystal was relaxed beforehand in r²SCAN+rVV10 in VASP. The learned potential PET-MAD ranked its faces and endings, and with D3 chose the arrangement, and but for magnetic metals and some other magnets set the film's thinning and inner displacements and each slab's far face, which DFT holds as they are. r²SCAN+rVV10 in our DFT code (PAW, 480 eV, dipole correction) relaxed up to 6 Å on each side of the interface, and the same atoms of each slab alone, for up to three pairs of endings. The values are those of the pair with the highest work of separation less the cost of its two cuts, which is the potential's less what the bare slabs gain in DFT. Band edges are those of the unstrained bulk crystals in HSE06, plus any spin–orbit shift from r²SCAN in VASP, lined up by the atoms' potentials in each slab's middle, and followed to the interface along any field there.", "check_against_measurements": {"summary": "The valence offsets were compared with published measurements on 103 pairs, whatever face was measured, and the conduction offsets on 40, many of them derived from measured gaps. They were 0.91 and 0.93 eV off (root mean square). Half of the valence offsets were within 0.38 eV, but 19 missed by over 1 eV, and the worst by 3.9 eV. Sorted afterwards, those with a face that is said to be made neutral by a partly filled plane, or with a warning of a field, did no better than predicting no change, and those with a gap of over 6 eV were about 1.2 eV off. The work and the dipole are unchecked. About a fifth of the library was added after this comparison: most of its magnets, ordered alloys and semimetals, every crystal of over 24 atoms, and those with Pr, Nd or a noble gas.", "properties": {"valence offset": {"bar": "missed, with a mean error in a change of 0.92 eV, against a bar of 0.35 and 1.76 for predicting no change", "least_change_taken_as_resolved": "0.95 eV"}, "conduction offset": {"bar": "missed, with a mean error in a change of 0.70 eV, against a bar of 0.35 and 1.42 for predicting no change", "least_change_taken_as_resolved": "0.95 eV"}}}, "known_limit": "Our DFT code often warns that a k-mesh, which is shifted off Γ, lacks the crystal's symmetry. For 107 bulk crystals with that warning, the HSE06 gaps were within 0.1 eV of VASP's. Its effect on the slabs is untested.", "warnings": ["Nothing tests how far the two crystals would react in time, or whether this interface could be grown. Other faces, endings or oxygen contents can give very different values."], "substrate": {"formula": "Na2PtO2", "space_group": "Immm", "lattice_lengths_A": [3.136, 4.539, 9.351], "face": "(011)", "cells_in_the_ending": 1, "outer_planes_before_relaxing": "Na, O at 0.7 Å, Pt at 1.3 Å, O at 1.9 Å", "on_the_relaxed_bare_face": "each element's outermost atom lies at a depth of 0.0 Å for Na, 0.6 Å for O and 1.2 Å for Pt", "hse06_gap_eV": 3.19, "r2scan_rvv10_gap_without_spin_orbit_coupling_eV": 1.97, "spin_orbit_coupling_included": true, "bare_ionisation_energy_eV": 3.05, "bare_electron_affinity_eV": -0.14}, "film": {"formula": "InS", "space_group": "Pnnm", "lattice_lengths_A": [4.488, 10.7, 3.954], "face": "(101)", "cells_in_the_ending": 1, "outer_planes_before_relaxing": "In₂, S₄ at 0.4 Å, In₂ at 0.7 Å, In₂ at 3.0 Å", "on_the_relaxed_bare_face": "each element's outermost atom lies at a depth of 0.0 Å for S and 0.4 Å for In", "note": "The lattice lengths are the unstrained crystal's, and the bare levels the strained film's.", "hse06_gap_eV": 1.89, "r2scan_rvv10_gap_without_spin_orbit_coupling_eV": 1.48, "spin_orbit_coupling_included": true, "bare_ionisation_energy_eV": 5.98, "bare_electron_affinity_eV": 4.09}, "fit": "1 cell of InS(101) on 4 of Na₂PtO₂(011), with [10-1] along [100], in 65.2 Å² and 164 atoms; the film is strained by +4.9% and −2.9% in the plane and +0.2% along its normal", "values": {"valence_offset_eV": -0.9, "conduction_offset_eV": -2.2, "work_of_separation_J_per_m2": 0.7, "shortest_distance_across_A": 2.18, "interface_dipole_eV": 2.03, "alignment": "staggered (type II), with the lower conduction edge in InS and the higher valence edge in Na₂PtO₂"}, "standard_errors": {}, "definitions": {"valence_offset_eV": "The film's valence edge less the substrate's.", "conduction_offset_eV": "The film's conduction edge less the substrate's.", "work_of_separation_J_per_m2": "The energy to part the interface into two relaxed slabs, with the film still strained.", "shortest_distance_across_A": "The shortest distance between an atom of the substrate and one of the film.", "interface_dipole_eV": "How far joining raises the film's levels against the substrate's, from where a common vacuum level puts them."}, "search": ["the learned potential PET-MAD, with D3's dispersion, relaxed 32 placings, and has a work of separation of 0.80 J/m² for this one", "Na₂PtO₂ ends, before relaxing and in one cell of its face, in Na, O at 0.7 Å, Pt at 1.3 Å, O at 1.9 Å", "InS ends, before relaxing and in one cell of its face, in In₂, S₄ at 0.4 Å, In₂ at 0.7 Å, In₂ at 3.0 Å"], "other_endings": [], "bonding": "shortest distance across 2.18 Å (In–O, the film's atom first); contacts within 1.17 times their covalent radii and 0.7 Å of both atoms' shortest: In–O 1.5 per nm² at 2.18 Å, S–Na 6.1 per nm² at 2.70–3.00 Å, In–Na 3.1 per nm² at 3.30–3.38 Å", "structure": {"cell_A": [[-6.272, 0.0, 0.0], [0.0, -10.394, 0.0], [0.0, 0.0, 56.0]], "symbols": "Na O Pt O Na Na O Pt O Na Na O Pt O Na Na O Pt O Na Na O Pt O Na Na O Pt O Na Na O Pt O Na Na O Pt O Na Na O Pt O Na Na O Pt O Na Na O Pt O Na Na O Pt O Na Na O Pt O Na Na O Pt O Na Na O Pt O Na Na O Pt O Na Na O Pt O Na Na O Pt O Na Na O Pt O Na Na O Pt O Na In In S S S S In In In In S S S S In In In In S S S S In In In In S S S S In In In In S S S S In In In In S S S S In In In In S S S S In In In In S S S S In In", "substrate_atoms": 100, "positions_from_the_learned_potential_A": [[-3.14, -5.18, 6.82], [-4.71, -3.69, 7.44], [-3.14, -2.52, 8.04], [-4.71, -1.33, 8.63], [-4.71, -4.96, 9.39], [-4.71, -1.99, 10.81], [-3.14, -0.44, 11.56], [-3.14, -4.45, 12.13], [-4.7, -3.26, 12.71], [-3.14, -1.72, 13.46], [-4.7, -3.96, 14.89], [-3.14, -2.42, 15.64], [-4.7, -1.23, 16.22], [-3.14, -0.04, 16.8], [-3.14, -3.7, 17.54], [-3.14, -0.74, 18.98], [-3.14, -4.41, 19.72], [-4.7, -3.22, 20.3], [-3.13, -2.03, 20.88], [-4.69, -0.47, 21.6], [-3.11, -2.67, 23.07], [-4.68, -1.06, 23.79], [-4.72, -5.25, 24.27], [-3.17, -4.08, 24.83], [-4.76, -2.61, 25.59], [-6.27, -5.18, 6.82], [-1.57, -3.69, 7.44], [-0.0, -2.52, 8.04], [-1.57, -1.33, 8.63], [-1.58, -4.96, 9.39], [-1.57, -1.99, 10.81], [-0.0, -0.44, 11.56], [0.0, -4.45, 12.13], [-1.57, -3.26, 12.71], [-0.0, -1.72, 13.46], [-1.57, -3.96, 14.89], [-0.0, -2.42, 15.64], [-1.57, -1.23, 16.22], [0.0, -0.04, 16.8], [-0.0, -3.7, 17.54], [-6.27, -0.74, 18.98], [0.0, -4.41, 19.72], [-1.57, -3.22, 20.3], [-0.0, -2.02, 20.87], [-1.56, -0.48, 21.68], [-0.01, -2.64, 23.04], [-1.55, -1.18, 23.98], [-1.59, -5.23, 24.25], [-0.01, -4.05, 24.74], [-1.62, -2.73, 25.75], [-1.57, -10.38, 6.82], [-3.14, -8.88, 7.44], [-1.57, -7.71, 8.04], [-3.14, -6.53, 8.63], [-3.14, -10.16, 9.39], [-3.14, -7.19, 10.81], [-1.57, -5.64, 11.56], [-1.57, -9.65, 12.13], [-3.14, -8.45, 12.71], [-1.57, -6.92, 13.46], [-3.14, -9.16, 14.89], [-1.57, -7.62, 15.64], [-3.14, -6.43, 16.22], [-1.57, -5.24, 16.8], [-1.57, -8.9, 17.54], [-1.57, -5.94, 18.98], [-1.57, -9.6, 19.72], [-3.14, -8.41, 20.3], [-1.57, -7.24, 20.88], [-3.13, -5.69, 21.63], [-1.58, -8.0, 23.1], [-3.14, -6.46, 23.79], [-3.12, -10.36, 24.52], [-1.54, -9.3, 25.39], [-3.11, -7.62, 25.74], [-4.7, -10.38, 6.82], [-0.0, -8.88, 7.44], [-4.71, -7.71, 8.04], [-0.0, -6.53, 8.63], [-0.01, -10.16, 9.39], [-0.0, -7.19, 10.81], [-4.7, -5.64, 11.56], [-4.7, -9.65, 12.13], [-0.0, -8.45, 12.71], [-4.7, -6.92, 13.46], [-6.27, -9.16, 14.89], [-4.7, -7.62, 15.64], [0.0, -6.43, 16.22], [-4.7, -5.24, 16.8], [-4.7, -8.9, 17.54], [-4.7, -5.94, 18.98], [-4.7, -9.6, 19.72], [0.0, -8.41, 20.3], [-4.7, -7.23, 20.86], [-0.01, -5.69, 21.61], [-4.7, -7.96, 23.03], [-0.03, -6.44, 23.74], [-6.24, -10.37, 24.52], [-4.69, -9.15, 24.99], [-6.18, -7.56, 25.65], [-0.64, -1.58, 48.84], [-3.77, -4.48, 48.83], [-0.84, -7.12, 49.18], [-3.97, -9.33, 49.17], [-1.23, -4.0, 48.98], [-4.37, -2.06, 48.98], [-1.57, -9.36, 48.67], [-4.7, -7.09, 48.67], [-4.03, -1.59, 46.49], [-0.89, -4.46, 46.48], [-4.34, -7.16, 46.07], [-1.2, -9.29, 46.07], [-4.64, -4.01, 46.05], [-1.51, -2.05, 46.05], [-4.96, -9.53, 45.66], [-1.83, -6.92, 45.66], [-1.44, -1.67, 43.49], [-4.57, -4.38, 43.49], [-1.67, -7.2, 43.11], [-4.81, -9.24, 43.11], [-2.05, -4.05, 43.05], [-5.19, -2.01, 43.05], [-2.29, -9.58, 42.67], [-5.43, -6.87, 42.67], [-4.97, -1.67, 40.52], [-1.83, -4.38, 40.52], [-5.2, -7.2, 40.14], [-2.07, -9.24, 40.14], [-5.58, -4.05, 40.08], [-2.45, -2.01, 40.08], [-5.82, -9.58, 39.7], [-2.69, -6.87, 39.7], [-2.23, -1.67, 37.55], [-5.36, -4.38, 37.54], [-2.46, -7.2, 37.17], [-5.6, -9.24, 37.16], [-2.84, -4.05, 37.11], [-5.98, -2.01, 37.11], [-3.08, -9.58, 36.72], [-6.22, -6.87, 36.73], [-5.76, -1.67, 34.58], [-2.62, -4.38, 34.57], [-5.99, -7.2, 34.19], [-2.86, -9.24, 34.19], [-0.1, -4.05, 34.13], [-3.24, -2.01, 34.14], [-0.34, -9.58, 33.75], [-3.48, -6.87, 33.76], [-3.1, -1.7, 31.62], [-6.26, -4.38, 31.58], [-3.45, -7.27, 31.17], [-0.26, -9.27, 31.21], [-3.74, -4.07, 31.2], [-0.59, -1.98, 31.21], [-4.04, -9.69, 30.65], [-0.94, -6.9, 30.76], [-0.34, -1.76, 28.7], [-3.43, -4.17, 28.63], [-0.68, -7.35, 28.23], [-3.84, -9.15, 28.14], [-1.02, -4.05, 28.11], [-4.18, -1.91, 28.1], [-1.38, -9.8, 27.56], [-4.45, -6.76, 28.6]], "relaxed_positions_A": [[-3.14, -5.18, 6.82], [-4.71, -3.69, 7.44], [-3.14, -2.52, 8.04], [-4.71, -1.33, 8.63], [-4.71, -4.96, 9.39], [-4.71, -1.99, 10.81], [-3.14, -0.44, 11.56], [-3.14, -4.45, 12.13], [-4.7, -3.26, 12.71], [-3.14, -1.72, 13.46], [-4.7, -3.96, 14.89], [-3.14, -2.42, 15.64], [-4.7, -1.23, 16.22], [-3.14, -0.04, 16.8], [-3.14, -3.7, 17.54], [-3.14, -0.74, 18.98], [-3.14, -4.41, 19.72], [-4.7, -3.22, 20.3], [-3.13, -2.03, 20.89], [-4.7, -0.48, 21.59], [-3.11, -2.71, 23.07], [-4.68, -1.05, 23.79], [-4.71, -5.28, 24.3], [-3.16, -4.1, 24.88], [-4.74, -2.62, 25.6], [-6.27, -5.18, 6.82], [-1.57, -3.69, 7.44], [-0.0, -2.52, 8.04], [-1.57, -1.33, 8.63], [-1.58, -4.96, 9.39], [-1.57, -1.99, 10.81], [0.0, -0.44, 11.56], [0.0, -4.45, 12.13], [-1.57, -3.26, 12.71], [0.0, -1.72, 13.46], [-1.57, -3.96, 14.89], [0.0, -2.42, 15.64], [-1.57, -1.23, 16.22], [0.0, -0.04, 16.8], [0.0, -3.7, 17.54], [-6.27, -0.74, 18.98], [0.0, -4.41, 19.72], [-1.57, -3.22, 20.3], [-0.0, -2.02, 20.88], [-1.57, -0.49, 21.69], [-0.01, -2.68, 23.04], [-1.55, -1.21, 24.02], [-1.58, -5.25, 24.28], [0.0, -4.06, 24.78], [-1.6, -2.77, 25.76], [-1.57, -10.38, 6.82], [-3.14, -8.88, 7.44], [-1.57, -7.71, 8.04], [-3.14, -6.53, 8.63], [-3.14, -10.16, 9.39], [-3.14, -7.19, 10.81], [-1.57, -5.64, 11.56], [-1.57, -9.65, 12.13], [-3.14, -8.45, 12.71], [-1.57, -6.92, 13.46], [-3.14, -9.16, 14.89], [-1.57, -7.62, 15.64], [-3.14, -6.43, 16.22], [-1.57, -5.24, 16.8], [-1.57, -8.9, 17.54], [-1.57, -5.94, 18.98], [-1.57, -9.6, 19.72], [-3.14, -8.41, 20.3], [-1.57, -7.24, 20.87], [-3.13, -5.69, 21.64], [-1.57, -8.0, 23.06], [-3.13, -6.49, 23.78], [-3.12, -10.39, 24.55], [-1.53, -9.32, 25.44], [-3.11, -7.61, 25.7], [-4.7, -10.38, 6.82], [-0.0, -8.88, 7.44], [-4.71, -7.71, 8.04], [-0.0, -6.53, 8.63], [-0.01, -10.16, 9.39], [-0.0, -7.19, 10.81], [-4.7, -5.64, 11.56], [-4.7, -9.65, 12.13], [0.0, -8.45, 12.71], [-4.7, -6.92, 13.46], [-6.27, -9.16, 14.89], [-4.7, -7.62, 15.64], [0.0, -6.43, 16.22], [-4.7, -5.24, 16.8], [-4.7, -8.9, 17.54], [-4.7, -5.94, 18.98], [-4.7, -9.6, 19.72], [0.0, -8.41, 20.3], [-4.7, -7.23, 20.86], [-0.01, -5.68, 21.62], [-4.7, -7.97, 23.02], [-0.02, -6.46, 23.72], [-6.23, -10.39, 24.55], [-4.68, -9.16, 25.0], [-6.18, -7.56, 25.63], [-0.63, -1.57, 48.85], [-3.76, -4.47, 48.84], [-0.83, -7.12, 49.2], [-3.96, -9.33, 49.18], [-1.22, -3.99, 48.99], [-4.36, -2.05, 49.0], [-1.56, -9.35, 48.68], [-4.69, -7.09, 48.69], [-4.02, -1.58, 46.5], [-0.88, -4.46, 46.49], [-4.33, -7.16, 46.08], [-1.19, -9.28, 46.08], [-4.63, -4.0, 46.06], [-1.5, -2.04, 46.06], [-4.95, -9.52, 45.67], [-1.82, -6.92, 45.67], [-1.43, -1.67, 43.5], [-4.56, -4.37, 43.5], [-1.66, -7.2, 43.12], [-4.8, -9.24, 43.12], [-2.04, -4.04, 43.06], [-5.18, -2.0, 43.06], [-2.28, -9.57, 42.68], [-5.42, -6.86, 42.68], [-4.96, -1.67, 40.53], [-1.82, -4.37, 40.53], [-5.19, -7.2, 40.15], [-2.06, -9.24, 40.15], [-5.57, -4.04, 40.09], [-2.44, -2.0, 40.09], [-5.81, -9.57, 39.71], [-2.68, -6.86, 39.71], [-2.22, -1.67, 37.56], [-5.35, -4.37, 37.55], [-2.45, -7.2, 37.18], [-5.59, -9.24, 37.17], [-2.83, -4.04, 37.12], [-5.97, -2.0, 37.12], [-3.07, -9.57, 36.74], [-6.21, -6.86, 36.74], [-5.75, -1.67, 34.59], [-2.61, -4.37, 34.58], [-5.98, -7.2, 34.2], [-2.85, -9.24, 34.2], [-0.09, -4.04, 34.14], [-3.23, -2.0, 34.15], [-0.33, -9.57, 33.76], [-3.47, -6.86, 33.77], [-3.1, -1.69, 31.62], [-6.26, -4.4, 31.59], [-3.46, -7.27, 31.18], [-0.26, -9.25, 31.23], [-3.74, -4.07, 31.23], [-0.59, -1.99, 31.25], [-4.06, -9.69, 30.65], [-0.96, -6.88, 30.75], [-0.35, -1.75, 28.72], [-3.42, -4.19, 28.66], [-0.71, -7.37, 28.24], [-3.88, -9.16, 28.15], [-1.01, -4.06, 28.17], [-4.18, -1.93, 28.15], [-1.42, -9.82, 27.56], [-4.48, -6.75, 28.58]], "largest_force_eV_per_A": 0.035}, "run_times": ["structure search with the learned potential PET-MAD and D3 (164 atoms): 416 s on 16 vCPUs (AMD EPYC).", "r²SCAN+rVV10 potentials and edges of a bulk crystal in our DFT code, 2 runs (5 to 8 atoms): 5 to 10 s each on 16 vCPUs (AMD EPYC, Intel Xeon).", "HSE06 band edges of a bulk crystal in our DFT code, 2 runs (5 to 8 atoms): 7 to 8 s each on 16 vCPUs (AMD EPYC).", "r²SCAN+rVV10 relaxation of a slab in our DFT code, 3 runs (64 to 164 atoms): 103 to 575 s each on 16 vCPUs (Intel Xeon).", "r²SCAN+rVV10 single point of a slab in our DFT code, 3 runs (64 to 164 atoms): 66 to 227 s each on 16 vCPUs (Intel Xeon)."]}